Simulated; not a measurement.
{"film": "amorphous InGaZnO₄ of low density (4.75 g/cm³)", "defect": "one H in an oxygen vacancy", "series": "Single H atoms in oxygen vacancies in amorphous InGaZnO₄ of low density (4.75 g/cm³), from site to site", "method": "Plane-wave PAW DFT in our DFT code, at the one k-point (¼, ¼, ¼) and at the film's own fixed lattice. r²SCAN found the structures, with the middle of a smooth cutoff at 330 eV in the searches and then at 540 eV. HSE06, DD-PBE0 and HISS are single points at those structures, at 510 eV. DD-PBE0 has 1/ε∞ = 0.337 of exact exchange, by the film's calculated ε∞, and HISS is a double range-separated hybrid. An even number of electrons was relaxed without spin, and then tested for a lower magnetic state in r²SCAN, but in the hybrids only at saddles with a narrow gap. \"HSE06, relaxed\" is no single point, but has each structure converged again in HSE06. At each charge DFT relaxed starting structures about the site, and for a full shell that stayed there a learned potential proposed more. The lowest form at the site was taken, which needn't be the lowest in the cell. Where hops were searched, it then settled, step by step, into any lower minimum that it reaches with its electrons kept, either over less than 0.2 eV or, if that minimum is no hop away, by a way no higher than its lowest hop. Values are for the settled form unless they say otherwise. Only forms with the H on metal were searched, and a hydroxyl beside trapped electrons may lie lower. Further electrons count as the defect's if a metal within 4.2 Å of the H has a good share of them, so their trap may be a new bond beside it. Some starts at −1 moved metals or an O by 1 to 3 Å to make room for one, and how fast such a form arises is unknown. The learned potential followed up only the first round of those starts, and only where that gave a new or lower form. A hop moves an O or H by over 1.5 Å to another site, or changes what an H is bonded to. It keeps any trapped electrons at every minimum and saddle on its way, and in r²SCAN has a barrier back of at least 0.15 eV. Its barrier is r²SCAN's highest saddle over the start, with no zero-point energy or correction for images. Where it has several, those within 0.1 eV of that one were tested too, and some lower ones, as where its prefactor is large. Its rate adds the waiting time over any of them that lengthens the wait by a quarter or more in some method. An untested one may still be the slowest. A rate is along that one way, and counts no time in any minimum but the start. A hop's end may fall further. A single hop may be undone, so these aren't the activation energies of diffusion. Climbing-image nudged elastic bands (NEBs) ran towards the likeliest neighbouring minima. A saddle was sought at each hump, and any that converged was relaxed down both sides, until saddles, or NEBs with no hump, joined the two ends, or a few rounds had run. The lowest hops found are given, with each sort of end in turn. Rates are from harmonic transition-state theory with quantum modes and no thermal expansion, times Skodje and Truhlar's tunnelling factor for a parabolic barrier. A prefactor is one saddle's rate divided by exp(−barrier/kT), so it includes the zero-point energy, which the barrier leaves out. Every method's rate has r²SCAN's prefactor, in which any other mode within 15 cm⁻¹ of zero counts as 15. The modes are the whole cell's, at the lower cutoff. Structures and charges are r²SCAN's. In, Ga and Zn count as bonded to O within 2.65, 2.35 and 2.5 Å, and to H within 2.45, 2.2 and 2.25. A bond to O is broken or made if it passes that by 0.15 Å on both sides. Coordinates are in Å from the O, the vacant site, the H or the middle of two H.", "film's_making": "The film is modelled by 8 cubic, periodic and stoichiometric cells of 168 atoms, with no surface and no hydrogen of their own. A learned potential cooled each from a melt, at 10 K/ps from 1,900 to 700 K, in a swollen box that it then released, which left it less dense, with wider voids. r²SCAN relaxed the cells to zero pressure, though a cube keeps a shear stress of about 1 GPa, and aged them: it put a vacancy (neutral, and +2) or a proton at each O, or a hydride beside each metal atom, relaxed, undid that and relaxed again, and kept any form that was over 0.04 eV lower with no O–O or metal–metal bond. A wider search can still find lower ones. A sputtered or ALD film isn't made so, and its structure may differ.", "known_errors": "At 34 sites r²SCAN's search was repeated with twice the effort and another seed. Of their 50 lowest barriers, 37 stayed within 0.05 eV. The rest moved by a median of 24%, and three several-fold, mostly as the defect began in another form. At the full cutoff and with opposite finite differences, 12 hops' r²SCAN prefactors moved by 0.08 of a decade (root mean square; 20%), but the harmonic approximation itself wasn't tested. Converged again in cells eight times as large, in r²SCAN at the lower cutoff, 61 barriers moved by 0.10 eV (root mean square; 12% of their mean), and most where the defect rearranges the film widely. Nine more had saddles whose filled level lay over r²SCAN's conduction edge or within 0.3 eV of it, and at least four of those ionised. Even with their electrons kept at the defect, the nine fell by 25% on average (17% in HSE06 at those structures), and two by over 75%. At the same structures, 31 r²SCAN barriers differed in VASP by 0.05 eV (root mean square; 6%). Against the RPA at the same structures, 36 barriers of defects with H were on average 12% lower in r²SCAN, and 7 to 8% in HSE06 and DD-PBE0, while HISS's scattered by 12%. For 24 of bare vacancies, the root mean square difference was 5% in HSE06 and DD-PBE0, 10% in r²SCAN and 14% in HISS.", "lab_check": "We found no measured barrier or rate that is known to be this defect's, so these values are unchecked. Models of films' anneals and transistors' drift that were built on like calculations have missed their tests against measurements.", "cell": {"atoms": "In24 Ga24 Zn24 O96", "side_Å": 13.74, "film's_density_g/cm³": 4.75}, "site": "cell 7, site 130 (In2Ga), an O that was chosen at random, apart from its cell's others", "charges": [{"charge": "+1", "start": {"vacant_O_site_in_the_perfect_film": {"its_metals_(and_how_many_O_each_has)": "Ga at 1.82 Å (4 O), In at 2.15 Å (5 O), In at 2.16 Å (5 O)", "Bader_charge_e": -1.31, "electron's_potential_energy_over_the_mean_at_O_eV": 0.11}, "hydrogen_is": "H on metal", "hydrogen": [{"nearest_O_Å": 2.497, "its_metals": "Ga at 1.69 Å (4 O), In at 2.12 Å (4 O), In at 2.34 Å (4 O)", "Bader_charge_e": -0.47}]}, "search": "51 relaxations at neighbouring places, 36 NEBs and 50 saddles", "ionising": "It can give electrons to the conduction band, as it becomes a hydroxyl. In r²SCAN the lowest such way found has its top 2.08 eV over the start. That is only an upper bound, and has no rate, since the band lies well over its true edge at this k-point.", "hops": [{"hop": "from H on metal to a hydroxyl", "saddles_on_the_way": 1, "H_moves_Å": [3.26], "film's_change": {"furthest_move": "O by 0.80 Å", "move_over_0.5_Å": "1 O", "bonds_broken": "1 Ga–O"}, "saddle": {"its_unstable_mode_moves_most": "H", "hydrogen": [{"nearest_O_Å": 1.536, "its_metals": "Ga at 1.72 Å (3 O), In at 2.28 Å (4 O)", "Bader_charge_e": -0.15}], "atoms_within_3.5_Å_of_the_moving_H_xyz": "H 0.00 0.00 0.00; O 1.20 -0.76 0.58; Ga -1.35 0.13 1.06; In -0.57 0.29 -2.19; Zn 1.40 0.52 2.00; O 0.33 -1.63 -2.23; O -0.53 0.12 2.77; O 1.82 2.02 0.81; O -2.11 -1.52 1.19; In 0.28 2.99 -0.20; Ga 1.43 -2.44 1.11; O -0.11 2.35 -2.13; O -2.82 1.36 1.15; O -2.44 -0.69 -2.30", "imaginary_wavenumber_cm⁻¹": 1148}, "end": {"hydrogen_is": "a hydroxyl", "hydrogen": [{"nearest_O_Å": 0.963, "next_O_Å": 2.72, "between_those_O_Å": 2.83, "nearest_O's_metals": "Ga at 1.82 Å (4 O), Zn at 2.00 Å (4 O)", "Bader_charge_e": 0.61}], "trapped_electrons": {"of_the_highest_filled_level": "Ga with 3 O has 25% (and gains 0.79 e), In with 4 O has 9% (and gains 0.27 e), In with 5 O has 6% (and gains 0.18 e)", "closest_of_those_metals": "Ga–In at 3.11 Å, against 3.64 in the perfect film"}}, "end_over_the_start_eV": {"r²SCAN": -0.82, "HSE06": -0.85, "DD-PBE0": -0.77, "HISS": -0.68, "HSE06, relaxed": -0.84}, "barrier_eV": {"r²SCAN": 0.91, "HSE06": 0.97, "DD-PBE0": 1.06, "HISS": 1.14, "HSE06, relaxed": 0.98}, "barrier's_range_across_methods": {"eV": 0.23, "percent_of_their_mean": 22}, "zero-point_change_eV": -0.05, "rates": {"100 °C": {"prefactor_THz": 130.0, "log10_of_the_rate_per_second": {"r²SCAN": 1.8, "HSE06": 1.0, "DD-PBE0": -0.3, "HISS": -1.2, "HSE06, relaxed": 0.9}, "range_in_decades": 3.1, "H's_rate_over_D's": 2.9}, "250 °C": {"prefactor_THz": 58.0, "log10_of_the_rate_per_second": {"r²SCAN": 5.0, "HSE06": 4.4, "DD-PBE0": 3.5, "HISS": 2.8, "HSE06, relaxed": 4.4}, "range_in_decades": 2.2, "H's_rate_over_D's": 1.9}, "400 °C": {"prefactor_THz": 44.0, "log10_of_the_rate_per_second": {"r²SCAN": 6.8, "HSE06": 6.4, "DD-PBE0": 5.7, "HISS": 5.1, "HSE06, relaxed": 6.3}, "range_in_decades": 1.7, "H's_rate_over_D's": 1.7}}}, {"hop": "from H on metal to a hydroxyl", "saddles_on_the_way": 3, "H_moves_Å": [2.83], "film's_change": {"furthest_move": "O by 1.53 Å", "move_over_0.5_Å": "5 O, 1 Zn and 1 Ga", "bonds_broken": "3 Ga–O and 2 Zn–O", "bonds_made": "1 In–O, 1 Ga–O and 1 Zn–O"}, "saddle": {"its_unstable_mode_moves_most": "H", "hydrogen": [{"nearest_O_Å": 1.489, "its_metals": "Ga at 1.72 Å (3 O), In at 2.45 Å (4 O)", "Bader_charge_e": -0.06}], "atoms_within_3.5_Å_of_the_moving_H_xyz": "H 0.00 0.00 0.00; O -0.67 -0.09 -1.33; Ga -0.01 -0.41 1.67; In 1.20 -0.10 -2.14; O -1.54 0.74 2.06; O -0.63 -2.12 1.86; In 1.75 2.34 0.27; O 1.87 1.81 -1.75; O -3.01 -0.96 0.05; In -2.43 -0.96 -1.93; O 1.76 -2.07 -1.80; Ga -0.65 2.32 2.20; O -0.14 3.28 0.67; Ga -3.16 0.56 1.05; O 0.96 -0.42 3.30; Zn -2.23 -2.49 0.98", "imaginary_wavenumber_cm⁻¹": 1094}, "end": {"hydrogen_is": "a hydroxyl", "hydrogen": [{"nearest_O_Å": 0.971, "next_O_Å": 2.35, "between_those_O_Å": 3.26, "nearest_O's_metals": "In at 2.14 Å (4 O), In at 2.15 Å (4 O)", "Bader_charge_e": 0.58}], "trapped_electrons": {"of_the_highest_filled_level": "Ga with 3 O has 27% (and gains 0.85 e), In with 4 O has 8% (and gains 0.21 e), In with 4 O has 6% (and gains 0.18 e)", "closest_of_those_metals": "Ga–In at 3.14 Å, against 3.58 in the perfect film"}}, "end_over_the_start_eV": {"r²SCAN": -0.21, "HSE06": -0.23, "DD-PBE0": -0.18, "HISS": -0.12, "HSE06, relaxed": -0.24}, "barrier_eV": {"r²SCAN": 1.29, "HSE06": 1.34, "DD-PBE0": 1.37, "HISS": 1.41, "HSE06, relaxed": 1.34}, "barrier's_range_across_methods": {"eV": 0.12, "percent_of_their_mean": 9}, "zero-point_change_eV": -0.01, "rates": {"100 °C": {"prefactor_THz": 41.0, "log10_of_the_rate_per_second": {"r²SCAN": -3.8, "HSE06": -4.4, "DD-PBE0": -5.0, "HISS": -5.5, "HSE06, relaxed": -4.5}, "range_in_decades": 1.6, "H's_rate_over_D's": 2.8}, "250 °C": {"prefactor_THz": 25.0, "log10_of_the_rate_per_second": {"r²SCAN": 1.0, "HSE06": 0.5, "DD-PBE0": 0.2, "HISS": -0.2, "HSE06, relaxed": 0.5}, "range_in_decades": 1.2, "H's_rate_over_D's": 1.9}, "400 °C": {"prefactor_THz": 21.0, "log10_of_the_rate_per_second": {"r²SCAN": 3.6, "HSE06": 3.3, "DD-PBE0": 3.0, "HISS": 2.7, "HSE06, relaxed": 3.3}, "range_in_decades": 0.9, "H's_rate_over_D's": 1.7}}}, {"hop": "H moves among the metals", "saddles_on_the_way": 1, "H_moves_Å": [4.53], "film's_change": {"furthest_move": "In by 1.48 Å", "move_over_0.5_Å": "1 In, 5 O and 2 Zn", "bonds_broken": "2 In–O and 2 Zn–O", "bonds_made": "1 In–O and 2 Zn–O"}, "saddle": {"its_unstable_mode_moves_most": "H", "hydrogen": [{"nearest_O_Å": 2.441, "its_metals": "In at 1.88 Å (4 O), In at 2.26 Å (4 O)", "Bader_charge_e": -0.39}], "atoms_within_3.5_Å_of_the_moving_H_xyz": "H 0.00 0.00 0.00; In -0.52 1.51 0.98; In -1.90 -1.13 -0.48; O -2.22 0.94 -0.35; O 0.68 0.49 2.45; O -1.32 -1.30 -2.43; In -1.27 2.00 -2.18; O -1.03 -3.10 -0.28", "imaginary_wavenumber_cm⁻¹": 295}, "end": {"hydrogen_is": "H on metal", "hydrogen": [{"nearest_O_Å": 2.802, "its_metals": "In at 1.79 Å (4 O), In at 2.39 Å (5 O)", "Bader_charge_e": -0.4}]}, "end_over_the_start_eV": {"r²SCAN": 0.67, "HSE06": 0.56, "DD-PBE0": 0.67, "HISS": 0.76, "HSE06, relaxed": 0.52}, "barrier_eV": {"r²SCAN": 1.45, "HSE06": 1.43, "DD-PBE0": 1.56, "HISS": 1.69, "HSE06, relaxed": 1.44}, "barrier's_range_across_methods": {"eV": 0.25, "percent_of_their_mean": 17}, "zero-point_change_eV": -0.1, "rates": {"100 °C": {"prefactor_THz": 1100.0, "log10_of_the_rate_per_second": {"r²SCAN": -4.5, "HSE06": -4.3, "DD-PBE0": -6.0, "HISS": -7.7, "HSE06, relaxed": -4.4}, "range_in_decades": 3.4, "H's_rate_over_D's": 1.6}, "250 °C": {"prefactor_THz": 750.0, "log10_of_the_rate_per_second": {"r²SCAN": 0.9, "HSE06": 1.1, "DD-PBE0": -0.2, "HISS": -1.4, "HSE06, relaxed": 1.0}, "range_in_decades": 2.4, "H's_rate_over_D's": 1.4}, "400 °C": {"prefactor_THz": 630.0, "log10_of_the_rate_per_second": {"r²SCAN": 3.9, "HSE06": 4.1, "DD-PBE0": 3.1, "HISS": 2.2, "HSE06, relaxed": 4.0}, "range_in_decades": 1.9, "H's_rate_over_D's": 1.4}}}]}], "note_on_the_runs": "A run of rough relaxations has up to four, with the time of all and the steps of the longest.", "run_times": ["rough r²SCAN relaxations of a search, in our DFT code, 18 runs (168 atoms): 423 to 889 s each on 8 vCPUs (AMD EPYC).", "rough r²SCAN bands, with their saddles and descents, in our DFT code, 36 runs (168 atoms): 190 to 2,515 s each on 8 vCPUs (AMD EPYC, Intel Xeon).", "r²SCAN saddle search and single point, in our DFT code, 4 runs (168 atoms): 273 to 429 s each on 8 vCPUs (AMD EPYC).", "single points in HSE06, DD-PBE0, HISS, with the search for lower states, in our DFT code, 6 runs (168 atoms): 43 to 68 s each on one H200.", "HSE06 saddle search and single point, in our DFT code, 3 runs (168 atoms): 34 to 53 s each on one H200.", "r²SCAN relaxation and single point, in our DFT code, 3 runs (168 atoms): 204 to 325 s each on 8 vCPUs (AMD EPYC).", "HSE06 relaxation and single point, in our DFT code, 3 runs (168 atoms): 23 to 34 s each on one H200.", "the whole cell's rough r²SCAN force constants, by finite differences, in our DFT code, 4 runs (168 atoms): 203 to 240 s each on one H200."]}